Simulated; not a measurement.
{"material": "P-4m2 AlInP₂(100) [zincblende (110)] on P-3m1 SrMg₂As₂(0001)", "family": "junctions of semiconductors and insulators", "design": {"substrate": "SrMg2As2", "film": "AlInP2", "fit": 1}, "method": "One abrupt interface between two stoichiometric slabs in vacuum, at 0 K, with the film strained to the substrate. Indices are on the axes of each space group's standard setting. Each crystal was relaxed beforehand in r²SCAN+rVV10 in VASP. The learned potential PET-MAD ranked its faces and endings, and with D3 chose the arrangement, and but for magnetic metals and some other magnets set the film's thinning and inner displacements and each slab's far face, which DFT holds as they are. r²SCAN+rVV10 in our DFT code (PAW, 480 eV, dipole correction) relaxed up to 6 Å on each side of the interface, and the same atoms of each slab alone, for up to three pairs of endings. The values are those of the pair with the highest work of separation less the cost of its two cuts, which is the potential's less what the bare slabs gain in DFT. Band edges are those of the unstrained bulk crystals in HSE06, plus any spin–orbit shift from r²SCAN in VASP, lined up by the atoms' potentials in each slab's middle, and followed to the interface along any field there.", "check_against_measurements": {"summary": "The valence offsets were compared with published measurements on 103 pairs, whatever face was measured, and the conduction offsets on 40, many of them derived from measured gaps. They were 0.91 and 0.93 eV off (root mean square). Half of the valence offsets were within 0.38 eV, but 19 missed by over 1 eV, and the worst by 3.9 eV. Sorted afterwards, those with a face that is said to be made neutral by a partly filled plane, or with a warning of a field, did no better than predicting no change, and those with a gap of over 6 eV were about 1.2 eV off. The work and the dipole are unchecked. About a fifth of the library was added after this comparison: most of its magnets, ordered alloys and semimetals, every crystal of over 24 atoms, and those with Pr, Nd or a noble gas.", "properties": {"valence offset": {"bar": "missed, with a mean error in a change of 0.92 eV, against a bar of 0.35 and 1.76 for predicting no change", "least_change_taken_as_resolved": "0.95 eV"}, "conduction offset": {"bar": "missed, with a mean error in a change of 0.70 eV, against a bar of 0.35 and 1.42 for predicting no change", "least_change_taken_as_resolved": "0.95 eV"}}}, "warnings": ["Under this face, AlInP₂'s ordered cell has planes with unlike shares of In and Al, where a random alloy's are alike. So its bare levels and the values belong to this ordering and ending, and needn't be the alloy's.", "AlInP₂ is a small ordered cell, which stands for a crystal whose mixed atoms are usually disordered. Its gap and band edges may differ from a random one's by a few tenths of an eV.", "Nothing tests how far the two crystals would react in time, or whether this interface could be grown. Other faces, endings or oxygen contents can give very different values."], "substrate": {"formula": "SrMg2As2", "space_group": "P-3m1", "lattice_lengths_A": [4.402, 4.402, 7.389], "face": "(0001)", "cells_in_the_ending": 1, "outer_planes_before_relaxing": "Mg, As at 0.8 Å, Sr at 2.7 Å", "on_the_relaxed_bare_face": "each element's outermost atom lies at a depth of 0.0 Å for Mg, 0.6 Å for As and 2.6 Å for Sr", "hse06_gap_eV": 1.86, "r2scan_rvv10_gap_without_spin_orbit_coupling_eV": 1.7, "spin_orbit_coupling_included": true, "bare_ionisation_energy_eV": 4.18, "bare_electron_affinity_eV": 2.32}, "film": {"formula": "AlInP2", "space_group": "P-4m2", "lattice_lengths_A": [4.0, 4.0, 5.688], "face": "(100)", "cells_in_the_ending": 1, "outer_planes_before_relaxing": "InP, AlP at 2.0 Å", "on_the_relaxed_bare_face": "each element's outermost atom lies at a depth of 0.0 Å for P, 0.6 Å for In and 2.2 Å for Al", "note": "The lattice lengths are the unstrained crystal's, and the bare levels the strained film's.", "hse06_gap_eV": 2.19, "r2scan_rvv10_gap_without_spin_orbit_coupling_eV": 1.84, "spin_orbit_coupling_included": true, "bare_ionisation_energy_eV": 5.61, "bare_electron_affinity_eV": 3.42}, "fit": "4 cells of AlInP₂(100) on 5 of SrMg₂As₂(0001), with [010] along [1-100], in 83.9 Å² and 155 atoms; the film is strained by −3.3% and −4.7% in the plane and +2.9% along its normal", "values": {"valence_offset_eV": -0.18, "conduction_offset_eV": 0.15, "work_of_separation_J_per_m2": 0.91, "shortest_distance_across_A": 2.47, "interface_dipole_eV": 1.24, "alignment": "between types I and II, as the two conduction edges are nearly level"}, "standard_errors": {}, "definitions": {"valence_offset_eV": "The film's valence edge less the substrate's.", "conduction_offset_eV": "The film's conduction edge less the substrate's.", "work_of_separation_J_per_m2": "The energy to part the interface into two relaxed slabs, with the film still strained.", "shortest_distance_across_A": "The shortest distance between an atom of the substrate and one of the film.", "interface_dipole_eV": "How far joining raises the film's levels against the substrate's, from where a common vacuum level puts them."}, "search": ["the learned potential PET-MAD, with D3's dispersion, relaxed 32 placings of 2 pairs of endings, and has a work of separation of 0.92 J/m² for this one", "SrMg₂As₂ ends, before relaxing and in one cell of its face, in Mg, As at 0.8 Å, Sr at 2.7 Å", "AlInP₂ ends, before relaxing and in one cell of its face, in InP, AlP at 2.0 Å", "AlInP₂'s indices are on its ordered cell's axes, and its (100) is the (110) face of its parent zincblende"], "other_endings": ["in the same DFT with AlInP₂ ending in AlP, InP at 2.0 Å, which ranks 0.11 J/m² behind: valence offset −0.07 eV, conduction offset +0.26 eV, dipole +1.54 eV and work of separation 0.80 J/m², with a bare ionisation energy of 5.79 eV for AlInP₂ and P–Mg nearest across (its joined cell's furthest atom, of Al, moved 0.67 Å)"], "bonding": "shortest distance across 2.47 Å (P–Mg, the film's atom first); contacts within 1.17 times their covalent radii and 0.7 Å of both atoms' shortest: P–Mg 4.8 per nm² at 2.47–2.79 Å, In–As 3.6 per nm² at 2.76–2.91 Å, In–Mg 1.2 per nm² at 3.02 Å", "structure": {"cell_A": [[0.0, 7.624, 0.0], [-11.005, -3.812, 0.0], [0.0, 0.0, 56.0]], "symbols": "Mg As Sr As Mg Mg As Sr As Mg Mg As Sr As Mg Mg As Sr As Mg Mg As Sr As Mg Mg As Sr As Mg Mg As Sr As Mg Mg As Sr As Mg Mg As Sr As Mg Mg As Sr As Mg Mg As Sr As Mg Mg As Sr As Mg Mg As Sr As Mg Mg As Sr As Mg Mg As Sr As Mg Al P In P Al P In P Al P In P Al P In P Al P In P Al P In P Al P In P Al P In P Al P In P Al P In P Al P In P Al P In P Al P In P Al P In P Al P In P Al P In P Al P In P Al P In P Al P In P Al P In P", "substrate_atoms": 75, "positions_from_the_learned_potential_A": [[-6.61, 1.27, 7.4], [-8.81, 2.54, 7.99], [-8.8, 0.0, 10.0], [-6.6, 1.27, 11.92], [-8.8, 2.54, 12.73], [-6.6, 1.27, 14.62], [-8.8, 2.54, 15.43], [-8.8, -0.0, 17.37], [-6.6, 1.27, 19.31], [-8.8, 2.54, 20.11], [-6.6, 1.27, 22.01], [-8.79, 2.53, 22.82], [-8.81, 0.02, 24.73], [-6.35, 1.33, 26.83], [-8.63, 2.69, 27.59], [-2.21, 1.27, 7.4], [-4.4, 2.54, 7.99], [-4.4, 0.0, 10.0], [-2.2, 1.27, 11.92], [-4.4, 2.54, 12.73], [-2.2, 1.27, 14.62], [-4.4, 2.54, 15.43], [-4.4, -0.0, 17.37], [-2.2, 1.27, 19.31], [-4.4, 2.54, 20.11], [-2.2, 1.27, 22.01], [-4.41, 2.55, 22.82], [-4.43, 0.02, 24.74], [-2.16, 1.24, 26.31], [-3.91, 2.55, 27.63], [-4.41, 5.09, 7.4], [-6.61, -1.27, 7.99], [-6.6, 3.82, 10.0], [-4.4, 5.08, 11.92], [-6.6, -1.27, 12.73], [-4.4, 5.08, 14.62], [-6.6, -1.27, 15.43], [-6.6, 3.81, 17.37], [-4.4, 5.08, 19.31], [-6.6, -1.27, 20.11], [-4.4, 5.08, 22.01], [-6.6, -1.27, 22.83], [-6.59, 3.82, 24.81], [-4.56, 5.07, 27.09], [-6.95, -1.17, 27.38], [-8.81, -2.54, 7.4], [-0.0, 2.54, 7.99], [-11.0, -3.81, 10.0], [-8.8, -2.54, 11.92], [-0.0, 2.54, 12.73], [-8.8, -2.54, 14.62], [-0.0, 2.54, 15.43], [0.0, 0.0, 17.37], [-8.8, -2.54, 19.31], [-0.0, 2.54, 20.11], [-8.8, -2.54, 22.01], [-0.0, 2.56, 22.81], [-10.99, 3.76, 24.68], [-8.91, -2.56, 26.45], [-0.06, 2.45, 27.28], [-0.0, 5.09, 7.4], [-2.2, 6.36, 7.99], [-2.2, 3.82, 10.0], [-0.0, 5.08, 11.92], [-2.2, 6.35, 12.73], [-0.0, 5.08, 14.62], [-2.2, 6.35, 15.43], [-2.2, 3.81, 17.37], [-0.0, 5.08, 19.31], [-2.2, 6.35, 20.11], [-0.0, 5.08, 22.01], [-2.21, 6.33, 22.82], [-2.22, 3.82, 24.71], [-10.92, 1.29, 26.94], [-2.34, 6.52, 27.48], [-3.5, -0.86, 47.87], [-4.56, 1.04, 48.6], [-5.83, 1.04, 46.38], [-1.92, 6.76, 46.17], [-3.14, -0.86, 44.15], [-4.46, 1.04, 44.22], [-5.85, 1.04, 42.13], [-1.94, 6.76, 42.13], [-3.11, -0.87, 40.07], [-4.43, 1.03, 40.07], [-5.85, 1.04, 38.01], [-1.94, 6.76, 38.01], [-3.11, -0.87, 35.95], [-4.43, 1.03, 35.95], [-5.78, 1.05, 33.82], [-1.94, 6.74, 33.92], [-3.16, -0.87, 31.9], [-4.45, 1.06, 31.67], [-6.18, 1.08, 29.7], [-1.96, 6.69, 29.93], [-9.0, 2.95, 47.87], [-10.06, -2.77, 48.6], [-0.33, 1.04, 46.38], [-7.42, 2.95, 46.17], [-8.64, 2.95, 44.15], [-9.97, -2.77, 44.22], [-0.35, 1.04, 42.13], [-7.44, 2.95, 42.13], [-8.61, 2.94, 40.07], [-9.93, -2.78, 40.07], [-0.35, 1.04, 38.01], [-7.44, 2.95, 38.01], [-8.61, 2.94, 35.95], [-9.93, -2.78, 35.95], [-0.4, 1.05, 33.96], [-7.42, 2.92, 33.93], [-8.59, 2.95, 31.9], [-9.89, -2.75, 31.97], [-0.61, 1.04, 30.24], [-7.55, 3.1, 29.85], [-3.5, 2.95, 47.87], [-4.56, 4.86, 48.6], [-5.83, 4.85, 46.38], [-1.92, 2.95, 46.17], [-3.14, 2.95, 44.15], [-4.46, 4.86, 44.22], [-5.85, 4.85, 42.13], [-1.94, 2.95, 42.13], [-3.11, 2.94, 40.07], [-4.43, 4.84, 40.07], [-5.85, 4.85, 38.01], [-1.94, 2.95, 38.01], [-3.11, 2.94, 35.95], [-4.43, 4.84, 35.95], [-5.84, 4.83, 33.87], [-1.95, 2.96, 33.89], [-3.07, 2.94, 31.8], [-4.42, 4.82, 31.79], [-5.75, 4.86, 29.67], [-2.02, 2.97, 29.66], [-9.0, -0.86, 47.87], [-10.06, 1.04, 48.6], [-0.33, 4.85, 46.38], [-7.42, -0.86, 46.17], [-8.64, -0.86, 44.15], [-9.97, 1.04, 44.22], [-0.35, 4.85, 42.13], [-7.44, -0.86, 42.13], [-8.61, -0.87, 40.07], [-9.93, 1.03, 40.07], [-0.35, 4.85, 38.01], [-7.44, -0.86, 38.01], [-8.61, -0.87, 35.95], [-9.93, 1.03, 35.95], [-0.32, 4.84, 33.83], [-7.39, -0.85, 33.94], [-8.53, -0.87, 31.89], [-9.89, 1.02, 31.75], [-0.31, 4.85, 29.65], [-7.52, -0.97, 29.82]], "relaxed_positions_A": [[-6.61, 1.27, 7.4], [-8.81, 2.54, 7.99], [-8.8, 0.0, 10.0], [-6.6, 1.27, 11.92], [-8.8, 2.54, 12.73], [-6.6, 1.27, 14.62], [-8.8, 2.54, 15.43], [-8.8, 0.0, 17.37], [-6.6, 1.27, 19.31], [-8.8, 2.54, 20.11], [-6.6, 1.27, 22.01], [-8.79, 2.53, 22.82], [-8.81, 0.02, 24.74], [-6.36, 1.34, 26.83], [-8.63, 2.69, 27.61], [-2.21, 1.27, 7.4], [-4.4, 2.54, 7.99], [-4.4, 0.0, 10.0], [-2.2, 1.27, 11.92], [-4.4, 2.54, 12.73], [-2.2, 1.27, 14.62], [-4.4, 2.54, 15.43], [-4.4, 0.0, 17.37], [-2.2, 1.27, 19.31], [-4.4, 2.54, 20.11], [-2.2, 1.27, 22.01], [-4.41, 2.55, 22.82], [-4.42, 0.01, 24.75], [-2.15, 1.24, 26.32], [-3.92, 2.54, 27.66], [-4.41, 5.09, 7.4], [-6.61, -1.27, 7.99], [-6.6, 3.82, 10.0], [-4.4, 5.08, 11.92], [-6.6, -1.27, 12.73], [-4.4, 5.08, 14.62], [-6.6, -1.27, 15.43], [-6.6, 3.81, 17.37], [-4.4, 5.08, 19.31], [-6.6, -1.27, 20.11], [-4.4, 5.08, 22.01], [-6.6, -1.27, 22.83], [-6.58, 3.82, 24.82], [-4.56, 5.07, 27.08], [-6.94, -1.16, 27.4], [-8.81, -2.54, 7.4], [-0.0, 2.54, 7.99], [-11.0, -3.81, 10.0], [-8.8, -2.54, 11.92], [0.0, 2.54, 12.73], [-8.8, -2.54, 14.62], [0.0, 2.54, 15.43], [0.0, 0.0, 17.37], [-8.8, -2.54, 19.31], [0.0, 2.54, 20.11], [-8.8, -2.54, 22.01], [0.0, 2.56, 22.81], [-10.98, 3.77, 24.7], [-8.91, -2.55, 26.47], [-0.07, 2.46, 27.3], [-0.0, 5.09, 7.4], [-2.2, 6.36, 7.99], [-2.2, 3.82, 10.0], [0.0, 5.08, 11.92], [-2.2, 6.35, 12.73], [0.0, 5.08, 14.62], [-2.2, 6.35, 15.43], [-2.2, 3.81, 17.37], [0.0, 5.08, 19.31], [-2.2, 6.35, 20.11], [0.0, 5.08, 22.01], [-2.21, 6.34, 22.82], [-2.21, 3.81, 24.72], [-10.92, 1.29, 26.94], [-2.33, 6.52, 27.49], [-3.51, -0.86, 47.9], [-4.57, 1.05, 48.63], [-5.84, 1.04, 46.41], [-1.92, 6.76, 46.2], [-3.14, -0.86, 44.18], [-4.47, 1.05, 44.25], [-5.86, 1.04, 42.16], [-1.95, 6.76, 42.16], [-3.12, -0.87, 40.1], [-4.44, 1.04, 40.1], [-5.86, 1.04, 38.04], [-1.95, 6.76, 38.04], [-3.12, -0.87, 35.98], [-4.44, 1.04, 35.98], [-5.78, 1.05, 33.84], [-1.95, 6.74, 33.94], [-3.16, -0.87, 31.92], [-4.46, 1.06, 31.69], [-6.18, 1.09, 29.72], [-1.97, 6.69, 29.93], [-9.01, 2.96, 47.9], [-10.07, -2.76, 48.63], [-0.33, 1.04, 46.41], [-7.43, 2.95, 46.2], [-8.65, 2.95, 44.18], [-9.98, -2.76, 44.25], [-0.36, 1.04, 42.16], [-7.45, 2.95, 42.16], [-8.62, 2.94, 40.1], [-9.94, -2.78, 40.1], [-0.36, 1.04, 38.04], [-7.45, 2.95, 38.04], [-8.62, 2.94, 35.98], [-9.94, -2.78, 35.98], [-0.4, 1.05, 33.98], [-7.42, 2.92, 33.96], [-8.59, 2.95, 31.92], [-9.9, -2.75, 31.98], [-0.62, 1.04, 30.26], [-7.55, 3.12, 29.86], [-3.51, 2.96, 47.9], [-4.57, 4.86, 48.63], [-5.84, 4.86, 46.41], [-1.92, 2.95, 46.2], [-3.14, 2.95, 44.18], [-4.47, 4.86, 44.25], [-5.86, 4.86, 42.16], [-1.95, 2.95, 42.16], [-3.12, 2.94, 40.1], [-4.44, 4.85, 40.1], [-5.86, 4.86, 38.04], [-1.95, 2.95, 38.04], [-3.12, 2.94, 35.98], [-4.44, 4.85, 35.98], [-5.84, 4.83, 33.89], [-1.95, 2.97, 33.92], [-3.06, 2.93, 31.83], [-4.42, 4.82, 31.8], [-5.74, 4.87, 29.66], [-2.03, 2.96, 29.66], [-9.01, -0.86, 47.9], [-10.07, 1.05, 48.63], [-0.33, 4.86, 46.41], [-7.43, -0.86, 46.2], [-8.65, -0.86, 44.18], [-9.98, 1.05, 44.25], [-0.36, 4.86, 42.16], [-7.45, -0.86, 42.16], [-8.62, -0.87, 40.1], [-9.94, 1.04, 40.1], [-0.36, 4.86, 38.04], [-7.45, -0.86, 38.04], [-8.62, -0.87, 35.98], [-9.94, 1.04, 35.98], [-0.32, 4.85, 33.85], [-7.39, -0.85, 33.96], [-8.53, -0.87, 31.91], [-9.9, 1.02, 31.76], [-0.32, 4.85, 29.66], [-7.52, -0.96, 29.83]], "largest_force_eV_per_A": 0.025}, "run_times": ["structure search with the learned potential PET-MAD and D3 (155 atoms): 215 s on 16 vCPUs (AMD EPYC).", "r²SCAN+rVV10 potentials and edges of a bulk crystal in our DFT code, 2 runs (4 to 5 atoms): 5 s each on 16 vCPUs (AMD EPYC).", "HSE06 band edges of a bulk crystal in our DFT code, 2 runs (4 to 5 atoms): 7 to 12 s each on 16 vCPUs (AMD EPYC).", "r²SCAN+rVV10 relaxation of a slab in our DFT code, 5 runs (75 to 155 atoms): 26 to 192 s each on 16 vCPUs (AMD EPYC).", "r²SCAN+rVV10 single point of a slab in our DFT code, 5 runs (75 to 155 atoms): 24 to 240 s each on 16 vCPUs (AMD EPYC, Intel Xeon)."]}